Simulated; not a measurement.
{"formula": "RuAs4", "space_group": "P-1", "property": "Bader charges", "method": {"name": "r²SCAN, with Bader's analysis of the density", "program": "our DFT code", "known_error": "In our tests on over 100 crystals, our DFT code's and VASP's mean charges of an element differed by 0.01 e in the median, and by about 0.3 e at most, in perchlorates, where our DFT code's match a calculation with all the electrons."}, "notes": ["Sites are numbered by element in the order of the structure's list, and are given only where an element's atoms differ by 0.05 e or more.", "A Bader charge is not an oxidation state: in a salt it's usually smaller, and in an alloy it also counts how the atoms share the space.", "Our own script averages the atoms' charges, and gives any maximum of the density on a bond between two like atoms of a non-metal or metalloid to those atoms."], "structure": {"cell": {"a": 5.067, "b": 7.607, "c": 8.086, "alpha": 110.53, "beta": 90.6, "gamma": 100.81}, "sites": [["Ru", "1a", 0, 0, 0], ["Ru", "2i", 0.0603, 0.6221, 0.3287], ["As", "2i", 0.1585, 0.1626, 0.7861], ["As", "2i", 0.1892, 0.7034, 0.8757], ["As", "2i", 0.2623, 0.4266, 0.4538], ["As", "2i", 0.3295, 0.9079, 0.5578], ["As", "2i", 0.3859, 0.1628, 0.2242], ["As", "2i", 0.3962, 0.6304, 0.1074]], "relaxed_in": "r²SCAN", "starting_structure": "a guess, made by putting other elements into another crystal's structure, and relaxing or resizing it with learned potentials"}, "values": {"mean_charges_e": {"Ru": 0.07, "As": -0.02}, "charges_of_unlike_sites_e": {"As1": -0.04, "As2": -0.03, "As3": -0.01, "As4": 0.01, "As5": -0.02, "As6": -0.01}, "mean_basin_volumes_Å3": {"Ru": 17.1, "As": 19.5}}, "ground_state": {"method": "r²SCAN", "program": "our DFT code", "energy_above_hull_meV_per_atom": 30, "magnetic_order": "none"}, "notes_on_the_results": {"notes": ["The remaining notes are on the crystal's structure and ground state.", "At its size, the gap in r²SCAN is typically 20 to 40% too narrow, by our tests, and can be under half the real one."]}, "run_times": {"this_property": ["Our DFT code, r²SCAN single point with Bader charges (15 atoms, 160 k-points): 55 s on 16 vCPUs (Intel Xeon)."]}}